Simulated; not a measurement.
{"property": "energy of slip along a plane", "host": "CoSi2", "host_structure": "fluorite-type", "slip": "slip by 1/2[1 -1 0] on (1 1 1)", "series": ["The slip by 1/2[1 -1 0] on (1 1 1) in fluorite-type crystals", "Slip in fluorite-type CoSi2"], "definition": "It's the generalised stacking-fault energy: the excess over the perfect crystal, for each unit of area, as the crystal above a plane slips on that below. Its highest value is the unstable fault energy, and isn't a dislocation's Peierls barrier. On the straight path the atoms and the cell relax only along the normal. Its second half mirrors its first. On the free path they also relax sideways, at right angles to the vector. No atom relaxes along the vector, and the plane keeps its smallest cell, so a lower route may exist. Where the plane has unlike gaps between its layers of atoms, the curve is for one of them, which the structure shows.", "method": "r²SCAN, with plane waves and PAW, in a leaning periodic cell of 21 atoms with no vacuum, and one slip plane in its 21 Å. The learned potential PET-MAD mapped 143 shifts, up to 1.3 Å to either side of the straight path. Its lowest route gave the free path's starts. The plane waves faded out smoothly about a cutoff of 510 eV, with Gaussian smearing of 0.2 eV, and energies are taken to zero width. It was relaxed on 9×9×2 k-points, and its energy is on 15×15×2. The DFT code's search for lower electronic states ran on each final structure, and included magnetic ones. PBEsol, RPBE and LDA repeated the highest points as single points on r²SCAN's structures, at 390, 390 and 390 eV. The structures were scaled by 0.999 for PBEsol, 1.014 for RPBE and 0.992 for LDA, which brings the pure host to that functional's own volume. There is no spin–orbit coupling, and no vibration or temperature. Neighbours are listed out to 2.81 Å, or to 1.22 times the nearest one's distance if that is more.", "known_errors": "The energy of slip hasn't been checked against measurements. Cells half as long again moved six curves' tops by 0.3% on average. A search on a wider grid, with about four times the points, found no lower unbroken path for any of 20 curves drawn at random.", "geometry_r2SCAN": {"vector_in_the_printed_cells_ang": [1.879, -3.255, 0.0], "its_length_ang": 3.759, "gap_between_the_atomic_planes_ang": 1.535}, "straight_path": {"highest_energy_mJ_per_m2": {"r2SCAN": 1914, "PBEsol": 1857, "RPBE": 1605, "LDA": 1967}, "agreement": "The methods agree on the sign. They span 362, or 20% of their mean size.", "its_share_of_the_vector": 0.5, "steepest_slope_r2SCAN_GPa": 17.73, "curve_r2SCAN": {"share_of_the_vector": [0.071, 0.143, 0.214, 0.286, 0.357, 0.429, 0.5], "energy_mJ_per_m2": [102, 321, 581, 976, 1442, 1790, 1914], "restoring_stress_GPa": [6.51, 8.74, 12.1, 17.14, 16.24, 8.98, 0.0], "expansion_along_the_normal_ang": [-0.01, -0.09, -0.16, -0.17, -0.11, -0.01, 0.04], "shortest_distance_across_the_plane_ang": ["Co–Si 2.32", "Si–Co 2.36", "Si–Si 2.33", "Si–Si 2.29", "Si–Si 2.29", "Si–Si 2.32", "Si–Si 2.34"]}, "at_the_highest_point_r2SCAN": {"on_the_coarser_mesh_mJ_per_m2": 1910, "nearest_inequivalent_atoms": [{"element": "Si", "height_ang": -5.4, "neighbours_ang": "1 Co at 2.293, 3 Co at 2.315, 3 Si at 2.641, 3 Si at 2.667", "bader_charge_e": 0.57}, {"element": "Co", "height_ang": -4.59, "neighbours_ang": "1 Si at 2.248, 3 Si at 2.294, 4 Si at 2.314", "bader_charge_e": -1.18}, {"element": "Si", "height_ang": -3.85, "neighbours_ang": "3 Co at 2.294, 1 Co at 2.356, 3 Si at 2.641, 3 Si at 2.667", "bader_charge_e": 0.64}, {"element": "Si", "height_ang": -2.35, "neighbours_ang": "1 Co at 2.248, 3 Co at 2.331, 3 Si at 2.536, 3 Si at 2.641", "bader_charge_e": 0.59}, {"element": "Co", "height_ang": -1.5, "neighbours_ang": "3 Si at 2.219, 3 Si at 2.331, 1 Si at 2.356", "bader_charge_e": -1.02}, {"element": "Si", "height_ang": -1.03, "neighbours_ang": "3 Co at 2.219, 1 Si at 2.336, 3 Si at 2.536", "bader_charge_e": 0.42}], "cell_ang": [[3.759, 0.0, 0.0], [1.879, 3.255, 0.0], [-0.94, -0.543, 21.52]], "atoms_ang": ["Si 0.000 0.000 0.822", "Co 1.879 1.085 1.581", "Si 3.759 2.170 2.370", "Si 1.879 1.085 3.874", "Co 3.759 2.170 4.682", "Si 0.000 0.000 5.425", "Si 3.759 2.170 6.930", "Co 0.000 0.000 7.780", "Si 1.879 1.085 8.242", "Si 2.819 1.628 10.311", "Co 4.698 2.713 10.773", "Si 0.940 0.543 11.623", "Si 4.698 2.713 13.128", "Co 0.940 0.543 13.871", "Si 2.819 1.628 14.679", "Si 0.940 0.543 16.183", "Co 2.819 1.628 16.972", "Si 4.698 2.713 17.731", "Si 2.819 1.628 19.270", "Co 4.698 2.713 20.037", "Si 0.940 0.543 20.804"]}}, "free_path": {"highest_energy_mJ_per_m2": {"r2SCAN": 1620, "PBEsol": 1419, "RPBE": 1318, "LDA": 1539}, "agreement": "The methods agree on the sign. They span 302, or 20% of their mean size.", "its_share_of_the_vector": 0.5, "curve_r2SCAN": {"share_of_the_vector": [0.071, 0.143, 0.214, 0.286, 0.357, 0.429, 0.5, 0.571, 0.643, 0.714, 0.786, 0.857, 0.929], "energy_mJ_per_m2": [95.6, 201, 246, 478, 961, 1435, 1620, 1435, 961, 478, 246, 201, 95.6], "restoring_stress_GPa": [5.64, 1.2, 4.08, 14.25, 19.97, 13.38, 0.0, -13.38, -19.97, -14.26, -4.08, -1.2, -5.64], "expansion_along_the_normal_ang": [-0.01, -0.14, -0.24, -0.28, -0.26, -0.19, -0.15, -0.19, -0.26, -0.28, -0.24, -0.14, -0.01], "move_to_the_side_ang": [0.05, 0.28, 0.41, 0.46, 0.47, 0.43, 0.41, 0.43, 0.47, 0.46, 0.41, 0.28, 0.05], "shortest_distance_across_the_plane_ang": ["Si–Co 2.32", "Co–Si 2.32", "Si–Co 2.33", "Si–Co 2.40", "Si–Si 2.37", "Si–Si 2.37", "Si–Si 2.38", "Si–Si 2.37", "Si–Si 2.37", "Si–Co 2.40", "Si–Co 2.33", "Co–Si 2.32", "Si–Co 2.32"]}, "at_the_highest_point_r2SCAN": {"on_the_coarser_mesh_mJ_per_m2": 1616, "nearest_inequivalent_atoms": [{"element": "Co", "height_ang": -4.5, "neighbours_ang": "1 Si at 2.231, 3 Si at 2.295, 4 Si at 2.317", "bader_charge_e": -1.17}, {"element": "Si", "height_ang": -3.75, "neighbours_ang": "3 Co at 2.295, 1 Co at 2.409, 2 Si at 2.625, 1 Si at 2.636, 3 Si at 2.674", "bader_charge_e": 0.6}, {"element": "Si", "height_ang": -2.27, "neighbours_ang": "1 Co at 2.231, 2 Co at 2.352, 1 Co at 2.374, 2 Si at 2.555, 1 Si at 2.581, 2 Si at 2.625, 1 Si at 2.636", "bader_charge_e": 0.55}, {"element": "Co", "height_ang": -1.34, "neighbours_ang": "1 Si at 2.178, 2 Si at 2.232, 2 Si at 2.352, 1 Si at 2.374, 1 Si at 2.409, 1 Co at 2.770", "bader_charge_e": -1.0}, {"element": "Si", "height_ang": -0.9, "neighbours_ang": "1 Co at 2.178, 2 Co at 2.232, 1 Si at 2.383, 2 Si at 2.555, 1 Si at 2.581", "bader_charge_e": 0.48}, {"element": "Co", "height_ang": 4.5, "neighbours_ang": "1 Si at 2.231, 3 Si at 2.295, 4 Si at 2.317", "bader_charge_e": -1.17}], "cell_ang": [[3.759, 0.0, 0.0], [1.879, 3.255, 0.0], [-0.587, -0.339, 21.335]], "atoms_ang": ["Si 0.059 0.034 0.856", "Co 1.938 1.119 1.614", "Si 3.818 2.204 2.404", "Si 1.938 1.119 3.905", "Co 3.817 2.204 4.719", "Si 0.058 0.033 5.467", "Si 3.809 2.199 6.951", "Co 0.063 0.036 7.876", "Si 1.911 1.103 8.315", "Si 3.258 1.881 10.120", "Co 5.106 2.948 10.559", "Si 1.360 0.785 11.485", "Si 5.111 2.951 12.967", "Co 1.352 0.780 13.716", "Si 3.231 1.865 14.530", "Si 1.351 0.780 16.031", "Co 3.231 1.865 16.821", "Si 5.110 2.950 17.579", "Si 3.230 1.865 19.119", "Co 5.110 2.950 19.885", "Si 1.352 0.780 20.651"]}}, "perfect_crystal_r2SCAN": {"space_group": "Fm-3m (225)", "unstrained_cell_to_which_the_indices_refer": {"a_ang": 5.316, "b_ang": 5.316, "c_ang": 5.316, "alpha": 90.0, "beta": 90.0, "gamma": 90.0}, "bulk_modulus_at_fixed_shape_and_sites_GPa": 197, "atoms": [{"element": "Si", "neighbours_ang": "4 Co at 2.302, 6 Si at 2.658", "bader_charge_e": 0.58}, {"element": "Co", "neighbours_ang": "8 Si at 2.302", "bader_charge_e": -1.16}]}, "run_times": ["r²SCAN relaxation of the perfect crystal, in the DFT code (3 atoms): 17 s on 8 vCPUs (AMD EPYC).", "a search of paths of slip on the learned potential PET-MAD (12 atoms): 32 s on 16 vCPUs (AMD EPYC).", "r²SCAN single points of the perfect crystal, in the DFT code (21 atoms): 219 s on 8 vCPUs (AMD EPYC).", "r²SCAN relaxations and single points along a slip, in the DFT code, 3 runs (21 atoms): 177 to 2,022 s each on 16 vCPUs (AMD EPYC).", "PBEsol search for the perfect crystal's volume, in the DFT code (3 atoms): 5 s on 8 vCPUs (AMD EPYC).", "PBEsol single points on r²SCAN's structures, in the DFT code (21 atoms): 67 s on 16 vCPUs (AMD EPYC).", "RPBE search for the perfect crystal's volume, in the DFT code (3 atoms): 7 s on 8 vCPUs (AMD EPYC).", "RPBE single points on r²SCAN's structures, in the DFT code (21 atoms): 71 s on 16 vCPUs (AMD EPYC).", "LDA search for the perfect crystal's volume, in the DFT code (3 atoms): 8 s on 8 vCPUs (AMD EPYC).", "LDA single points on r²SCAN's structures, in the DFT code (21 atoms): 62 s on 16 vCPUs (AMD EPYC)."]}